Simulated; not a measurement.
{"reaction": "NbF2I3 + HI → NbFI4 + HF", "what": "Protolysis in the gas: the I of HI takes the place of F on Nb, and that leaves with its H.", "about": "One reaction of two uncharged molecules in the gas. The first is a precursor for atomic layer or chemical vapour deposition, a fragment of one or the product of its earlier exchanges, and the other a co-reactant, etchant, by-product or radical that it may meet. Such reactions run where doses overlap, and are only analogues of those on a surface. The reaction was listed by rule, so the same pair may react faster in another way, and its molecules may never have been made. Each is taken as a monomer, though some, such as BH3 and many of Al's, dimerise. Formulas show which atoms are joined, and no multiple bonds.", "method": {"program": "PySCF 2.15.1, in Gaussian basis sets with density fitting. Elements beyond Kr have scalar-relativistic core potentials, and lighter ones no relativity.", "search": "The learned potential OrbMol-v2 searched each molecule's shapes, conformers and spins. It sought the path from random guesses with the bonds half made, and by drawing the free molecules together, and followed each saddle down on both sides. Isomers of one complex are taken to interconvert freely.", "structures": "The lowest few forms of each molecule and the lowest path's saddles were relaxed in ωB97X-D3(BJ), in def2-TZVP with def2-SVP on C and H. So were that path's intermediates, and the reactants' complex and the deepest one where the potential binds them by over 34 kJ/mol, in one whole spin. That functional also gave the harmonic vibrations (by finite differences), the dipoles, the Mayer bond orders and the Hirshfeld charges, whose free atoms are spherical, spin-restricted Hartree–Fock ones.", "energies": "Single points on those structures in def2-TZVPD, with no counterpoise correction. ωB97M-V is the main method, and each molecule has the spin that is lowest in it. Open shells are unrestricted, and so is a singlet saddle, pair's complex or molecule with a partly filled d shell, where ωB97X-D3(BJ) finds that lower. Those states were tested for stability only in that functional, from which the others start. The d⁰ molecules of Cr, Ru and Os were tested too, unless a doubt says otherwise, but are taken as open shells only where all four functionals prefer that by 8 kJ/mol or more, since exact exchange favours it. Other singlet molecules are restricted and untested. r²SCAN has no exact exchange, and usually puts barriers too low. Spin–orbit coupling is left out, but for the levels of free O, OH and halogen atoms, which are from separate first-order PBE0 runs in our DFT code.", "CCSD(T)": "On restricted Hartree–Fock orbitals with a frozen core, in def2-TZVPP, plus MP2's change on going to def2-QZVPP. It isn't extrapolated to a complete basis. Transition metals' outer s and p shells, and the d shells of Ga to Br and In to I, are correlated in these valence bases with no counterpoise correction, which overbinds their saddles and complexes (by up to 26 kJ/mol, or 39%, in a few tests in MP2).", "thermal_terms": "Ideal gases at 1 bar, of rigid rotors with unscaled harmonic vibrations, each in one conformer. The entropy of modes under about 100 cm⁻¹ is damped by Grimme's formula. All the methods share these terms.", "rates": "Transition-state theory from the free reactants over each saddle, with Eckart's tunnelling. That is in series with their meeting, as hard spheres 5 Å across, and with the products' parting, by detailed balance with such a meeting (or for a single product, with its falling apart at kT/h). They're forward rates, in the limit of high pressure, with any complex in a steady state. An error of 10 kJ/mol changes one eightfold at 300 °C. The shared entropies' error can be tenfold too, and isn't in the spread."}, "known_errors": ["Against measurements on small molecules, ωB97M-V missed three of our five marks. Its reaction enthalpies are off by 7 kJ/mol on average (8%) in 27 cases with no transition metal, which passed, and by 20 (24%) in 14 with one, which missed. Its 16 rates of abstraction are off threefold on average, which passed. Its 12 other rates are off twentyfold, and their changes between like cases by 106%, which missed. The worst are its only two of transition metals: Ti(NMe2)4 with NH3 is ten million times too slow, for no known reason, and Fe(CO)4 with H2, which changes spin, 20,000 times too fast. Its 20 activation energies are off by 7 kJ/mol (42%), which missed. In that order CCSD(T), which lacks that Ti case, is off by 6%, 16%, elevenfold, eightfold and 21%. Four more cases have no calculated rate. Nearly all the rates are of silanes and germanes, and none is of Mo, W, Ru, Rh or Ir, nor of an exchange between centres, a silylation, an addition to an oxo or a transfer of O.", "In 47 random cases with a rate, most of them small, a separate search from other random starts gave one over ten times higher in 1 (2%), by 300,000 times, and over ten times lower in 2.", "DFT refines only the potential's lowest saddle for a stage, unless that fails. "], "molecules": {"NbF2I3": {"spin": "singlet", "reacting_bonds": ["Nb–F 1.86 Å, order 1.00"], "charges_e": ["Nb +0.66"], "dipole_D": 0.0, "symmetry_number": 6}, "HI": {"spin": "singlet", "reacting_bonds": ["H–I 1.61 Å, order 0.99"], "dipole_D": 0.51, "symmetry_number": 1}, "NbFI4": {"spin": "singlet", "reacting_bonds": ["Nb–I 2.59 Å, order 1.25"], "charges_e": ["Nb +0.56"], "dipole_D": 0.54, "symmetry_number": 3}, "HF": {"spin": "singlet", "reacting_bonds": ["H–F 0.93 Å, order 0.97"], "dipole_D": 1.9, "symmetry_number": 1}}, "reaction_enthalpy_at_298_K_kJ_mol": {"ωB97M-V": 54.2, "PW6B95-D3(BJ)": 33.1, "PBE0-D3(BJ)": 32.1, "r²SCAN-D4": 53.2, "CCSD(T)": 28.4, "range": "25.8 kJ/mol, 64% of their mean size", "signs": "agree"}, "of_which_zero_point_kJ_mol": 6.0, "reaction_entropy_at_298_K_J_mol_K": -3.7, "ωB97M-V_reaction_free_energy_at_1_bar_kJ_mol": {"100 °C": 56.0, "200 °C": 57.0, "300 °C": 58.1, "400 °C": 59.2}, "paths": [{"whole_spin": "singlet", "tries": 192, "path": "The lowest found. A lower one may exist.", "stages": [{"saddle_between": "the reactants' complex and the products' complex, by descents in DFT", "imaginary_mode_cm-1": "855i", "enthalpy_over_the_free_reactants_at_298_K_kJ_mol": {"ωB97M-V": 62.8, "PW6B95-D3(BJ)": 46.4, "PBE0-D3(BJ)": 42.9, "r²SCAN-D4": 48.2, "CCSD(T)": 46.9, "range": "19.9 kJ/mol, 40% of their mean size", "signs": "agree"}, "of_which_zero_point_kJ_mol": -0.5, "entropy_at_298_K_J_mol_K": -144.3, "parting": ["Nb–F 2.06 Å, order 0.54", "H–I 1.79 Å, order 0.62"], "forming": ["Nb–I 2.98 Å, order 0.63", "H–F 1.28 Å, order 0.29"], "charge_on_the_first_reactants_atoms_e": -0.04, "structure_Å": "Nb 0.00 0.00 0.00; F 0.83 -1.62 -0.97; F -0.12 -1.25 1.37; I 0.03 1.13 -2.38; I 2.13 1.14 0.88; I -1.89 1.49 0.94; I -2.09 -1.81 -1.12; H -0.33 -2.09 -1.25"}], "lowest_complexes_found": [{"what": "the reactants' complex", "enthalpy_over_the_free_reactants_at_298_K_kJ_mol": {"ωB97M-V": -5.4, "PW6B95-D3(BJ)": -13.3, "PBE0-D3(BJ)": -11.3, "r²SCAN-D4": -2.7, "range": "10.6 kJ/mol, 130% of their mean size", "signs": "agree"}, "entropy_at_298_K_J_mol_K": -134.8, "parting": ["Nb–F 1.86 Å, order 1.00", "H–I 1.62 Å, order 0.95"], "forming": ["Nb–I 2.99 Å, order 0.47", "H–F 3.98 Å, order 0.00"], "charge_on_the_first_reactants_atoms_e": -0.19}]}], "rates": {"°C": [100, 200, 300, 400], "log10_rate_constant_cm3_per_molecule_and_s": {"ωB97M-V": [-22.6, -20.7, -19.5, -18.5], "PW6B95-D3(BJ)": [-20.3, -18.9, -17.9, -17.3], "PBE0-D3(BJ)": [-19.8, -18.5, -17.6, -17.0], "r²SCAN-D4": [-20.9, -19.4, -18.3, -17.6], "CCSD(T)": [-20.4, -19.0, -18.0, -17.3], "range": [2.8, 2.2, 1.9, 1.5]}, "ωB97M-V_log10_chance_per_collision": [-13.0, -11.1, -9.9, -9.0], "ωB97M-V_limited_at_300_°C_by": "a saddle", "ωB97M-V_tunnelling_factor_at_the_highest_saddle": [1.6, 1.3, 1.2, 1.2]}, "run_times": ["search over shapes, conformers and spins, with the learned potential OrbMol-v2, 4 runs (2 to 6 atoms): 7 to 28 s each on 4 vCPUs (AMD EPYC, Intel Xeon).", "ωB97X-D3(BJ) relaxations and vibrations, and single points in four functionals, in PySCF, 2 runs (6 atoms): 853 to 1,975 s each on 8 vCPUs (AMD EPYC, Intel Xeon).", "ωB97X-D3(BJ) relaxations and vibrations, and single points in four functionals, in PySCF, 2 runs (2 atoms): 10 to 11 s each on 4 vCPUs (AMD EPYC).", "search for a reaction's path, with the learned potential OrbMol-v2, 2 runs (8 atoms): 136 to 239 s each on 16 vCPUs (AMD EPYC).", "ωB97X-D3(BJ) saddle search and vibrations, and single points in four functionals, in PySCF (8 atoms): 2,826 s on 16 vCPUs (AMD EPYC).", "ωB97X-D3(BJ) relaxation of a complex, its vibrations, and single points in four functionals, in PySCF (8 atoms): 1,366 s on 16 vCPUs (AMD EPYC).", "CCSD(T) in a triple-zeta basis, and MP2 in that and a quadruple-zeta one, in PySCF (8 atoms): 5,554 s on 32 vCPUs (AMD EPYC).", "CCSD(T) in a triple-zeta basis, and MP2 in that and a quadruple-zeta one, in PySCF, 2 runs (6 atoms): 2,062 to 5,857 s each on 16 vCPUs (AMD EPYC).", "CCSD(T) in a triple-zeta basis, and MP2 in that and a quadruple-zeta one, in PySCF, 2 runs (2 atoms): 4 to 5 s each on 4 vCPUs (AMD EPYC)."]}